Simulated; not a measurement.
{"subject": "Diffusion of H along the Σ5 (310)[001] symmetric tilt boundary of W (bcc)", "series": ["Solutes and the host's own atoms diffusing along the Σ5 (310)[001] symmetric tilt boundary of W (bcc), in which the moving element changes", "Diffusion of H along grain boundaries of W (bcc), in which the boundary changes", "Diffusion of H along the Σ5 (310)[001] symmetric tilt boundary of metals, in which the host changes"], "method": "Plane-wave PAW r²SCAN, at a cutoff of 510 eV, with no spin–orbit coupling, zero-point energy, tunnelling or entropy. The periodic cell has 130 sites and one defect, 9.4 Å from its images. Its size is fixed, as are the atoms at its second boundary, 13.3 Å away. The perfect crystal's cell has 128 sites, and meshes that are about as dense. A learned potential proposed the defect's forms and the hops between them, some of several atoms at once, within about 4.5 Å of the boundary. An optimiser of ours then relaxed on r²SCAN's forces the forms that might be lowest, and the forms and saddles of the lowest routes, aiming at 0.03 eV/Å, on 5 k-points and with a Gaussian smearing of 0.25 eV. Those runs had no spin. Hops in which atoms pass from site to site in a ring round the cell were left out. Each relaxed hop was traced from end to end, in steps that move no atom by more than about 0.7 Å, so a short one may have no points but its ends and its top. No frequencies were calculated. Each energy is a single point on 26 k-points, with a search for lower electronic states, extrapolated from a smearing of 0.15 eV. There the program solves a few k-points and interpolates to the rest, and the search's trials take a coarser mesh. The other methods are such single points on r²SCAN's deciding structures, on 26 k-points, scaled to their own volume of W: PBEsol (480 eV, lengths × 0.9952) and RPBE (480 eV, lengths × 1.0091). Lengths, charges and moments are r²SCAN's. A route is a chain of hops that carries H on without end, at least partly along the named direction, and its migration barrier is its highest point over that defect's lowest form. Each activation energy counts from the lowest state in its own cell, so where the boundary binds the mover it can have a higher one than the crystal and still carry more. An activation energy adds the cost of forming that defect from the lowest state of H in the same cell, with the host's atoms taken from or given to the perfect crystal. H was made to travel only as an interstitial.", "known_errors": "In random cases without a gap, a second search, twice as hard and on another potential, changed the easiest direction's value by 0.03 eV on average (2% of the mean value), and by over 0.1 eV in 4 of 32, and the other direction's by 0.02 eV on average (1% of the mean value), and by over 0.1 eV in 3 of 32. In tests, mostly of metals' grain boundaries, a new search in a cell of about twice the area changed the easiest direction's value by 0.15 eV on average (8% of the mean value), and by over 0.1 eV in 7 of 12, and the other direction's by 0.13 eV on average (6% of the mean value), and by over 0.1 eV in 3 of 11. One ordered boundary or interface at 0 K isn't a real one, which is more disordered and has many routes.", "lab_check": "This sort missed its lab check, of activation energies in metals. Differences between guests in one metal were off by 0.41 eV, or 148% of their measured size. Differences between metals' self-diffusion were off by 0.50 eV, or 54% of their measured size. Most guests' measurements are of the triple product, which includes segregation, and were compared with the route's top over the guest in the perfect crystal. The median of three of our higher-energy boundaries stood for a polycrystal. Each was taken in its easiest direction, though a real polycrystal needs the harder ones too.", "clean_boundary": {"method": "r²SCAN", "crystal": "bcc", "sigma": 5, "disorientation_deg": 36.87, "energy_J_m2": 2.387, "excess_volume_A": 0.31, "work_of_separation_J_m2": 5.77, "roomiest_hole_radius_A": 2.23, "roomiest_hole_radius_in_the_bulk_A": 1.77, "repeat_in_coincidence_cells": 1, "found_by": "A search of 2,115 trials on interatomic potentials, ranked by the learned PET-MAD, varied the grains' slide, the boundary's number of atoms and its repeat, at the crystal's composition. r²SCAN relaxed the lowest candidates, and this is the lowest of those that ended soundly, or the simplest that ties with it."}, "in_the_perfect_crystal": [{"defect": "H on a site", "searched": {"PET-MAD": {"starts": 7, "forms": 2}, "r²SCAN": {"forms": 2}}, "forms": [{"form": "A", "H": {"neighbours_A": {"W": [1.87, 2.23, 2.26, 2.26, 2.28]}, "next_atom_beyond_those_A": 3.38, "Voronoi_volume_A3": 13.8, "from_the_nearest_W_site_A": 1.29, "Bader_charge_e": -0.4}, "over_the_lowest_form_eV": {"r²SCAN": 0.0}}], "lowest_form_over_the_lowest_state_of_H_here_eV": {"r²SCAN": 2.3, "PBEsol": 2.12, "RPBE": 2.0}}, {"defect": "H as an interstitial", "searched": {"PET-MAD": {"starts": 18, "forms": 1, "paths": 11}, "r²SCAN": {"forms": 1, "paths": 1}}, "forms": [{"form": "A", "H": {"neighbours_A": {"W": [1.83, 1.83, 1.84, 1.84]}, "next_atom_beyond_those_A": 2.86, "Voronoi_volume_A3": 8.8, "Bader_charge_e": -0.59}, "over_the_lowest_form_eV": {"r²SCAN": 0.0}}], "lowest_form_over_the_lowest_state_of_H_here_eV": {"r²SCAN": 0.0, "PBEsol": 0.0, "RPBE": 0.0}, "main_hops": [{"hop": 1, "between_forms": ["A", "A"], "atoms_that_move_A": [["H", 1.11]], "H_at_the_top": {"neighbours_A": {"W": [1.77, 1.77, 1.79]}, "next_atom_beyond_those_A": 2.31, "Voronoi_volume_A3": 8.9, "Bader_charge_e": -0.57}, "top_over_its_two_ends_eV": {"r²SCAN": [0.22, 0.22]}, "top_over_the_lowest_form_eV": {"r²SCAN": 0.22}}], "lowest_route_in_any_direction": {"hops_in_a_repeat": 4, "repeat_A": 3.17, "highest_hop": 1, "migration_barrier_eV": {"r²SCAN": 0.22, "PBEsol": 0.21, "RPBE": 0.2}}}], "at_the_boundary": [{"defect": "H on a site", "searched": {"PET-MAD": {"starts": 21, "forms": 10}, "r²SCAN": {"forms": 4}}, "forms": [{"form": "A", "H": {"height_A": 0.88, "neighbours_A": {"W": [1.91, 2.02, 2.16, 2.31]}, "next_atom_beyond_those_A": 3.27, "Voronoi_volume_A3": 14.8, "from_the_nearest_W_site_A": 1.41, "Bader_charge_e": -0.5}, "over_the_lowest_form_eV": {"r²SCAN": 0.0}}, {"form": "B", "H": {"height_A": 0.08, "neighbours_A": {"W": [1.85, 1.97, 2.03]}, "next_atom_beyond_those_A": 2.53, "Voronoi_volume_A3": 14.1, "from_the_nearest_W_site_A": 1.49, "Bader_charge_e": -0.45}, "over_the_lowest_form_eV": {"r²SCAN": 0.07}}, {"form": "C", "H": {"height_A": 1.46, "neighbours_A": {"W": [1.91, 1.96, 2.04]}, "next_atom_beyond_those_A": 2.5, "Voronoi_volume_A3": 14.1, "from_the_nearest_W_site_A": 1.29, "Bader_charge_e": -0.45}, "over_the_lowest_form_eV": {"r²SCAN": 0.14}}, {"form": "D", "H": {"height_A": 1.31, "neighbours_A": {"W": [1.92, 1.98, 2.19, 2.31]}, "next_atom_beyond_those_A": 2.84, "Voronoi_volume_A3": 14.0, "from_the_nearest_W_site_A": 1.28, "Bader_charge_e": -0.44}, "over_the_lowest_form_eV": {"r²SCAN": 0.14}}], "lowest_form_over_the_lowest_state_of_H_here_eV": {"r²SCAN": 2.12, "PBEsol": 2.12, "RPBE": 1.96}}, {"defect": "H as an interstitial", "searched": {"PET-MAD": {"starts": 84, "forms": 26, "paths": 157}, "r²SCAN": {"forms": 5, "paths": 7, "further_tops_looked_at": 9}}, "forms": [{"form": "A", "H": {"height_A": 0.23, "neighbours_A": {"W": [1.95, 1.97, 1.98]}, "next_atom_beyond_those_A": 2.42, "Voronoi_volume_A3": 10.8, "Bader_charge_e": -0.46}, "over_the_lowest_form_eV": {"r²SCAN": 0.0}}, {"form": "B", "H": {"height_A": 0.43, "neighbours_A": {"W": [1.97, 1.97, 2.05, 2.19, 2.37]}, "next_atom_beyond_those_A": 2.85, "Voronoi_volume_A3": 10.7, "Bader_charge_e": -0.43}, "over_the_lowest_form_eV": {"r²SCAN": 0.07}}, {"form": "C", "H": {"height_A": 0.29, "neighbours_A": {"W": [1.87, 1.89, 1.92, 1.94]}, "next_atom_beyond_those_A": 2.78, "Voronoi_volume_A3": 10.5, "Bader_charge_e": -0.52}, "over_the_lowest_form_eV": {"r²SCAN": 0.32}}, {"form": "D", "H": {"height_A": 0.76, "neighbours_A": {"W": [1.85, 1.86, 1.87, 2.04]}, "next_atom_beyond_those_A": 2.79, "Voronoi_volume_A3": 10.3, "Bader_charge_e": -0.55}, "over_the_lowest_form_eV": {"r²SCAN": 0.36}}, {"form": "E", "H": {"height_A": 1.46, "neighbours_A": {"W": [1.9, 1.92, 1.92, 1.93]}, "next_atom_beyond_those_A": 2.69, "Voronoi_volume_A3": 9.5, "Bader_charge_e": -0.53}, "over_the_lowest_form_eV": {"r²SCAN": 0.56}}], "lowest_form_over_the_lowest_state_of_H_here_eV": {"r²SCAN": 0.0, "PBEsol": 0.0, "RPBE": 0.0}, "main_hops": [{"hop": 1, "between_forms": ["A", "B"], "atoms_that_move_A": [["H", 0.93]], "H_at_the_top": {"height_A": 0.38, "neighbours_A": {"W": [1.92, 2.03]}, "next_atom_beyond_those_A": 2.28, "Voronoi_volume_A3": 10.7, "Bader_charge_e": -0.41}, "top_over_its_two_ends_eV": {"r²SCAN": [0.11, 0.04]}, "top_over_the_lowest_form_eV": {"r²SCAN": 0.11}}, {"hop": 2, "between_forms": ["A", "B"], "atoms_that_move_A": [["H", 1.09]], "H_at_the_top": {"height_A": 0.36, "neighbours_A": {"W": [1.92, 2.02]}, "next_atom_beyond_those_A": 2.3, "Voronoi_volume_A3": 10.7, "Bader_charge_e": -0.41}, "top_over_its_two_ends_eV": {"r²SCAN": [0.11, 0.04]}, "top_over_the_lowest_form_eV": {"r²SCAN": 0.11}}, {"hop": 3, "between_forms": ["B", "B"], "atoms_that_move_A": [["H", 2.12]], "H_at_the_top": {"height_A": 0.0, "neighbours_A": {"W": [1.81, 1.81, 1.84]}, "next_atom_beyond_those_A": 2.68, "Voronoi_volume_A3": 11.6, "Bader_charge_e": -0.49}, "top_over_its_two_ends_eV": {"r²SCAN": [0.29, 0.29]}, "top_over_the_lowest_form_eV": {"r²SCAN": 0.36}}, {"hop": 4, "between_forms": ["D", "A"], "atoms_that_move_A": [["H", 1.35]], "H_at_the_top": {"height_A": 0.66, "neighbours_A": {"W": [1.82, 1.82, 1.83, 2.3]}, "next_atom_beyond_those_A": 2.89, "Voronoi_volume_A3": 10.8, "Bader_charge_e": -0.54}, "top_over_its_two_ends_eV": {"r²SCAN": [0.02, 0.38]}, "top_over_the_lowest_form_eV": {"r²SCAN": 0.38}}, {"hop": 5, "between_forms": ["B", "C"], "atoms_that_move_A": [["H", 1.56]], "H_at_the_top": {"height_A": 0.33, "neighbours_A": {"W": [1.85, 1.88, 1.92]}, "next_atom_beyond_those_A": 2.36, "Voronoi_volume_A3": 10.7, "Bader_charge_e": -0.45}, "top_over_its_two_ends_eV": {"r²SCAN": [0.37, 0.12]}, "top_over_the_lowest_form_eV": {"r²SCAN": 0.44}}, {"hop": 6, "between_forms": ["D", "E"], "atoms_that_move_A": [["H", 1.0]], "H_at_the_top": {"height_A": 1.24, "neighbours_A": {"W": [1.84, 1.89, 1.89, 2.2, 2.4]}, "next_atom_beyond_those_A": 2.91, "Voronoi_volume_A3": 9.8, "Bader_charge_e": -0.52}, "top_over_its_two_ends_eV": {"r²SCAN": [0.23, 0.03]}, "top_over_the_lowest_form_eV": {"r²SCAN": 0.59}}, {"hop": 7, "between_forms": ["C", "E"], "atoms_that_move_A": [["H", 1.8]], "H_at_the_top": {"height_A": 1.41, "neighbours_A": {"W": [1.86, 1.9, 1.9, 2.22, 2.29]}, "next_atom_beyond_those_A": 2.72, "Voronoi_volume_A3": 9.5, "Bader_charge_e": -0.51}, "top_over_its_two_ends_eV": {"r²SCAN": [0.33, 0.09]}, "top_over_the_lowest_form_eV": {"r²SCAN": 0.65}}], "lowest_route_along_[001]": {"hops_in_a_repeat": 3, "repeat_A": {"[001]": 3.17, "[1-30]": 0.0}, "highest_hop": 3, "migration_barrier_eV": {"r²SCAN": 0.36, "PBEsol": 0.41, "RPBE": 0.35}}, "lowest_route_along_[1-30]": {"hops_in_a_repeat": 5, "repeat_A": {"[001]": 1.58, "[1-30]": 5.01}, "highest_hop": 7, "migration_barrier_eV": {"r²SCAN": 0.65, "PBEsol": 0.64, "RPBE": 0.61}}}], "result": {"in the perfect crystal": {"carried_in_r²SCAN_by": "H as an interstitial", "activation_energy_eV": {"r²SCAN": 0.22, "PBEsol": 0.21, "RPBE": 0.2}}, "along [001]": {"carried_in_r²SCAN_by": "H as an interstitial", "activation_energy_eV": {"r²SCAN": 0.36, "PBEsol": 0.41, "RPBE": 0.35}}, "along [1-30]": {"carried_in_r²SCAN_by": "H as an interstitial", "activation_energy_eV": {"r²SCAN": 0.65, "PBEsol": 0.64, "RPBE": 0.61}}, "segregation_energy_eV_negative_if_bound": {"r²SCAN": -1.03, "PBEsol": -1.08, "RPBE": -1.0}, "easiest_top_over_the_lowest_state_in_the_perfect_crystal_eV": {"r²SCAN": -0.67, "PBEsol": -0.66, "RPBE": -0.65}, "easiest_direction_less_the_perfect_crystal_eV": {"r²SCAN": 0.15, "PBEsol": 0.21, "RPBE": 0.15}, "agreement": "The methods agree on the sign. In r²SCAN, PBEsol and RPBE the activation energy is higher along the boundary. They span 0.06 eV, or 29% of the largest.", "with_the_segregation_energy_counted": {"about": "That difference plus the segregation energy is the change in the activation energy of the flux of H, while it's dilute and in equilibrium with the perfect crystal. A strongly bound one soon fills its sites, and then gains less.", "easiest_direction_less_the_perfect_crystal_eV": {"r²SCAN": -0.89, "PBEsol": -0.87, "RPBE": -0.85}, "agreement": "The methods agree on the sign. In r²SCAN, PBEsol and RPBE that flux has a lower activation energy along the boundary. They span 0.04 eV, or 4% of the largest."}, "log10_rates": {"about": "The common logarithm of (kT/h) exp(−E/kT), per second, with that activation energy as E. The prefactor is assumed, and entropies and correlation are left out, so it may be off by a few powers of ten.", "at_100_C": {"easiest direction": {"r²SCAN": 8.0, "PBEsol": 7.4, "RPBE": 8.2, "spread": 0.8}, "perfect crystal": {"r²SCAN": 9.9, "PBEsol": 10.1, "RPBE": 10.2, "spread": 0.3}}, "at_400_C": {"easiest direction": {"r²SCAN": 10.5, "PBEsol": 10.1, "RPBE": 10.5, "spread": 0.4}, "perfect crystal": {"r²SCAN": 11.5, "PBEsol": 11.6, "RPBE": 11.6, "spread": 0.1}}}}, "structures": {"of": "H as an interstitial, at the boundary, relaxed in r²SCAN", "cell_A": [[7.9225, 5.0106, 0.0], [-7.9225, 5.0106, 0.0], [0.0, 0.0, 26.6772]], "boundary_at_z_A": 13.34, "symbols": "W W W W W W W W W W W W W W W W W W W W W W W W W W W W W W W W W W W W W W W W W W W W W W W W W W W W W W W W W W W W W W W W W W W W W W W W W W W W W W W W W W W W W W W W W W W W W W W W W W W W W W W W W W W W W W W W W W W W W W W W W W W W W W W W W W H", "lowest_form_A": [[-1.58, 9.49, 0.0], [-1.21, 6.52, 1.23], [-1.96, 6.52, 25.45], [1.58, 9.49, 0.0], [1.96, 6.52, 1.23], [1.21, 6.52, 25.45], [3.17, 4.48, 0.0], [3.54, 1.51, 1.23], [2.8, 1.51, 25.45], [4.75, 9.49, 0.0], [5.13, 6.52, 1.23], [4.38, 6.52, 25.45], [7.92, 9.49, 0.0], [8.3, 6.52, 1.23], [7.55, 6.52, 25.45], [-2.87, 8.52, 2.15], [-2.87, 5.5, 3.16], [-1.28, 7.52, 4.17], [-2.87, 9.52, 5.16], [-2.87, 6.51, 6.16], [-1.28, 8.51, 7.17], [-4.46, 5.5, 8.17], [-2.87, 7.5, 9.16], [-1.29, 9.52, 10.18], [-1.3, 6.5, 11.19], [-2.82, 8.51, 12.11], [-3.16, 5.54, 13.34], [-3.51, 8.52, 14.6], [-1.88, 6.5, 15.49], [-1.88, 9.53, 16.51], [-3.47, 7.51, 17.52], [-1.88, 5.51, 18.51], [-1.88, 8.52, 19.5], [-3.47, 6.51, 20.52], [-0.3, 9.52, 21.51], [-1.89, 7.52, 22.5], [-3.47, 5.5, 23.52], [-3.47, 8.52, 24.53], [0.3, 8.52, 2.15], [0.3, 5.5, 3.16], [1.89, 7.52, 4.18], [0.3, 9.52, 5.16], [0.3, 6.51, 6.16], [1.88, 8.51, 7.18], [-1.29, 5.5, 8.17], [0.3, 7.5, 9.16], [1.88, 9.52, 10.18], [1.87, 6.5, 11.19], [0.35, 8.5, 12.1], [-0.01, 5.53, 13.34], [-0.36, 8.51, 14.58], [1.29, 6.5, 15.48], [1.29, 9.52, 16.51], [-0.3, 7.5, 17.52], [1.28, 5.51, 18.51], [1.28, 8.52, 19.5], [-0.3, 6.51, 20.52], [2.87, 9.52, 21.51], [1.28, 7.52, 22.5], [-0.3, 5.5, 23.52], [-0.3, 8.52, 24.53], [1.88, 3.51, 2.15], [1.89, 0.49, 3.16], [3.47, 2.51, 4.17], [1.88, 4.51, 5.16], [1.88, 1.5, 6.16], [3.47, 3.5, 7.17], [0.29, 0.49, 8.17], [1.88, 2.49, 9.15], [3.46, 4.51, 10.17], [3.45, 1.48, 11.16], [1.93, 3.5, 12.09], [1.56, 0.52, 13.34], [1.23, 3.5, 14.57], [2.88, 1.5, 15.51], [2.87, 4.52, 16.51], [1.29, 2.5, 17.52], [2.87, 0.5, 18.51], [2.87, 3.51, 19.5], [1.28, 1.5, 20.52], [4.45, 4.51, 21.51], [2.86, 2.51, 22.5], [1.28, 0.49, 23.52], [1.28, 3.51, 24.53], [3.46, 8.52, 2.15], [3.47, 5.5, 3.16], [5.06, 7.52, 4.17], [3.47, 9.52, 5.16], [3.47, 6.51, 6.16], [5.05, 8.51, 7.17], [1.88, 5.5, 8.17], [3.46, 7.5, 9.16], [5.05, 9.52, 10.17], [5.04, 6.5, 11.19], [3.53, 8.49, 12.1], [3.16, 5.53, 13.34], [2.81, 8.51, 14.57], [4.46, 6.5, 15.49], [4.46, 9.52, 16.5], [2.87, 7.51, 17.52], [4.46, 5.51, 18.51], [4.45, 8.52, 19.5], [2.87, 6.51, 20.52], [6.04, 9.52, 21.51], [4.45, 7.52, 22.5], [2.86, 5.5, 23.52], [2.87, 8.52, 24.53], [6.63, 8.52, 2.15], [6.64, 5.5, 3.16], [8.22, 7.52, 4.17], [6.64, 9.52, 5.16], [6.64, 6.51, 6.16], [8.22, 8.51, 7.17], [5.05, 5.5, 8.17], [6.63, 7.5, 9.16], [8.22, 9.52, 10.17], [8.2, 6.5, 11.18], [6.69, 8.5, 12.11], [6.34, 5.54, 13.34], [5.99, 8.5, 14.58], [7.64, 6.5, 15.49], [7.63, 9.53, 16.5], [6.04, 7.5, 17.52], [7.63, 5.51, 18.51], [7.62, 8.52, 19.5], [6.04, 6.51, 20.52], [9.2, 9.52, 21.51], [7.62, 7.52, 22.5], [6.03, 5.5, 23.52], [6.04, 8.52, 24.53], [3.15, 1.63, 13.11]], "top_of_the_easiest_route_A": [[-1.58, 9.49, 0.0], [-1.21, 6.52, 1.23], [-1.96, 6.52, 25.45], [1.58, 9.49, 0.0], [1.96, 6.52, 1.23], [1.21, 6.52, 25.45], [3.17, 4.48, 0.0], [3.54, 1.51, 1.23], [2.8, 1.51, 25.45], [4.75, 9.49, 0.0], [5.13, 6.52, 1.23], [4.38, 6.52, 25.45], [7.92, 9.49, 0.0], [8.3, 6.52, 1.23], [7.55, 6.52, 25.45], [-2.87, 8.52, 2.14], [-2.87, 5.5, 3.16], [-1.28, 7.52, 4.17], [-2.87, 9.52, 5.16], [-2.87, 6.51, 6.16], [-1.29, 8.52, 7.17], [-4.46, 5.5, 8.16], [-2.88, 7.5, 9.15], [-1.29, 9.53, 10.16], [-1.3, 6.5, 11.18], [-2.87, 8.54, 12.05], [-3.17, 5.48, 13.34], [-3.47, 8.54, 14.63], [-1.86, 6.48, 15.52], [-1.87, 9.53, 16.52], [-3.46, 7.5, 17.53], [-1.88, 5.5, 18.51], [-1.88, 8.52, 19.51], [-3.47, 6.51, 20.52], [-0.3, 9.52, 21.52], [-1.89, 7.52, 22.51], [-3.47, 5.5, 23.52], [-3.47, 8.52, 24.53], [0.3, 8.52, 2.14], [0.3, 5.5, 3.16], [1.88, 7.52, 4.17], [0.3, 9.52, 5.16], [0.3, 6.51, 6.16], [1.88, 8.52, 7.17], [-1.3, 5.5, 8.17], [0.29, 7.5, 9.15], [1.87, 9.52, 10.17], [1.86, 6.5, 11.19], [0.35, 8.5, 12.11], [-0.0, 5.54, 13.34], [-0.34, 8.51, 14.59], [1.3, 6.5, 15.49], [1.3, 9.53, 16.51], [-0.29, 7.5, 17.53], [1.29, 5.51, 18.51], [1.29, 8.52, 19.51], [-0.3, 6.51, 20.52], [2.87, 9.52, 21.52], [1.28, 7.52, 22.5], [-0.3, 5.5, 23.52], [-0.3, 8.52, 24.53], [1.88, 3.51, 2.14], [1.89, 0.49, 3.16], [3.47, 2.51, 4.17], [1.88, 4.51, 5.16], [1.88, 1.5, 6.16], [3.46, 3.5, 7.17], [0.29, 0.5, 8.16], [1.87, 2.49, 9.15], [3.45, 4.52, 10.15], [3.44, 1.47, 11.15], [1.92, 3.49, 12.09], [1.59, 0.52, 13.33], [1.24, 3.49, 14.57], [2.88, 1.5, 15.5], [2.87, 4.52, 16.52], [1.29, 2.49, 17.52], [2.88, 0.5, 18.51], [2.87, 3.5, 19.51], [1.29, 1.5, 20.52], [4.46, 4.51, 21.52], [2.87, 2.51, 22.51], [1.28, 0.49, 23.52], [1.29, 3.51, 24.53], [3.46, 8.52, 2.14], [3.47, 5.5, 3.16], [5.05, 7.52, 4.17], [3.46, 9.52, 5.16], [3.47, 6.51, 6.16], [5.05, 8.52, 7.17], [1.87, 5.51, 8.16], [3.46, 7.5, 9.15], [5.04, 9.52, 10.17], [5.04, 6.5, 11.18], [3.51, 8.49, 12.1], [3.17, 5.53, 13.34], [2.82, 8.51, 14.58], [4.46, 6.5, 15.5], [4.46, 9.52, 16.51], [2.88, 7.51, 17.52], [4.46, 5.51, 18.51], [4.46, 8.52, 19.51], [2.87, 6.51, 20.52], [6.04, 9.52, 21.52], [4.45, 7.52, 22.5], [2.87, 5.5, 23.52], [2.87, 8.52, 24.53], [6.63, 8.52, 2.14], [6.64, 5.5, 3.16], [8.22, 7.52, 4.17], [6.63, 9.52, 5.16], [6.64, 6.51, 6.16], [8.22, 8.52, 7.17], [5.04, 5.51, 8.16], [6.63, 7.5, 9.16], [8.21, 9.52, 10.17], [8.2, 6.5, 11.19], [6.68, 8.51, 12.1], [6.34, 5.53, 13.34], [5.99, 8.49, 14.58], [7.64, 6.5, 15.49], [7.64, 9.52, 16.51], [6.04, 7.5, 17.52], [7.63, 5.51, 18.51], [7.63, 8.52, 19.51], [6.04, 6.51, 20.52], [9.21, 9.52, 21.52], [7.62, 7.52, 22.5], [6.04, 5.5, 23.52], [6.04, 8.52, 24.53], [4.75, 2.3, 13.34]]}, "run_times": ["search for forms and paths on the learned potential PET-MAD, 14 runs (128 to 131 atoms): 1 to 352 s each on 8 vCPUs (AMD EPYC, AMD EPYC 9755, Intel Xeon).", "search for forms and paths on the learned potential PET-MAD, 2 runs (130 to 131 atoms): 19 to 707 s each on 16 vCPUs (AMD EPYC 9755, Intel Xeon).", "force constants on the learned potential PET-MAD, from which DFT's optimiser starts, 14 runs (130 to 131 atoms): 25 to 57 s each on 8 vCPUs (AMD EPYC, AMD EPYC 9755, Intel Xeon).", "r²SCAN relaxations of forms, paths and saddles in the DFT code, 16 runs (130 to 131 atoms): 9 to 66 s each on one H100.", "r²SCAN relaxations of forms, paths and saddles in the DFT code, 5 runs (128 to 131 atoms): 517 to 1,342 s each on 8 vCPUs (AMD EPYC 9755).", "r²SCAN single point, with a search for lower electronic states, in the DFT code, 19 runs (128 to 131 atoms): 36 to 68 s each on one H100.", "PBEsol stresses of the perfect crystal, for its lattice, in the DFT code (1 atoms): 4 s on 16 vCPUs (AMD EPYC).", "PBEsol single point, with a search for lower electronic states, in the DFT code, 9 runs (130 to 131 atoms): 24 to 31 s each on one H100.", "RPBE stresses of the perfect crystal, for its lattice, in the DFT code (1 atoms): 5 s on 16 vCPUs (AMD EPYC).", "RPBE single point, with a search for lower electronic states, in the DFT code, 9 runs (130 to 131 atoms): 26 to 33 s each on one H100.", "r²SCAN relaxations of forms, paths and saddles in the DFT code, in which at least one calculation stopped for want of memory: 909 s on 8 vCPUs (AMD EPYC 9755).", "r²SCAN single point, with a search for lower electronic states, in the DFT code, 2 runs (128 to 130 atoms): 710 to 795 s each on 16 vCPUs (AMD EPYC, Intel Xeon).", "PBEsol single point, with a search for lower electronic states, in the DFT code, 4 runs (128 to 129 atoms): 151 to 413 s each on 16 vCPUs (Intel Xeon).", "RPBE single point, with a search for lower electronic states, in the DFT code, 4 runs (128 to 129 atoms): 161 to 369 s each on 16 vCPUs (AMD EPYC, Intel Xeon)."]}